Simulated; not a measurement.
{"material": "amorphous Ge₂₃Sb₁₁Te₆₆", "family": "chalcogenide glasses", "design": {"Ge": 23, "As": 0, "Sb": 11, "Si": 0, "Ga": 0, "chalcogens": {"Te": 100}}, "nominal_atomic_percent": {"Ge": 23, "Sb": 11, "Te": 66.0}, "method": "One small cell of this glass, which a learned potential quenched from the melt. r²SCAN-D3 in the DFT code relaxed the atoms without spin, in a cell whose volume the potential had set, and HSE06 was run on the result. A gap lies between a cell's highest filled and lowest empty levels at Γ. The gap without tail states leaves about four orbitals per hundred atoms out of each band. The formation energy is from the elements' crystals, with no correction. The quench is many orders of magnitude faster than any real melt's, and the glass has no hydrogen or pores, so a deposited film may be denser or lighter. This composition may crystallise or unmix when it is really melted. In tests r²SCAN-D3 lowered the potential's resting cells by 20 to 75 meV/atom, so the potential's structures are approximate.", "check_against_measurements": "None of these values has been checked against measurements.", "atoms_in_the_cell": {"Ge": 18, "Sb": 8, "Te": 51}, "shows_crystalline_order": false, "formation_energy_ev_per_atom": 0.034, "r2scan_gap_ev": 0.625, "r2scan_gap_without_tail_states_ev": 0.999, "hse06_gap_ev": 0.907, "hse06_gap_without_tail_states_ev": 1.311, "relaxation": {"converged": true, "steps": 38, "energy_change_ev": -3.046, "largest_force_left_ev_per_angstrom": 0.045}, "structure_from_the_learned_potential": {"cubic_cell_side_angstrom": 13.803, "positions_angstrom": {"Ge": [[3.136, 3.643, 2.684], [5.082, 0.169, 1.113], [7.137, 0.699, 12.043], [3.445, 4.709, 12.614], [2.715, 12.57, 6.126], [1.072, 4.544, 4.775], [9.82, 5.427, 8.641], [11.014, 0.802, 0.041], [4.938, 1.638, 8.722], [12.279, 4.277, 12.485], [0.37, 5.586, 1.211], [5.247, 7.629, 11.858], [13.55, 11.052, 8.627], [0.012, 11.657, 12.762], [4.888, 2.173, 6.306], [4.391, 9.215, 4.853], [0.987, 8.388, 6.751], [8.088, 9.358, 3.065]], "Sb": [[12.774, 0.434, 10.563], [6.818, 12.383, 6.584], [10.071, 7.916, 1.885], [3.527, 5.445, 8.573], [11.25, 3.664, 3.059], [7.303, 10.681, 13.12], [7.179, 7.148, 6.116], [0.867, 13.453, 2.47]], "Te": [[13.077, 6.291, 3.509], [12.964, 6.75, 13.031], [6.881, 2.133, 0.425], [6.748, 9.218, 10.374], [9.127, 4.927, 1.089], [4.835, 4.72, 5.66], [0.338, 11.952, 4.78], [9.529, 9.297, 9.047], [12.37, 9.462, 6.905], [1.411, 13.667, 11.829], [6.081, 5.285, 12.546], [13.247, 3.415, 10.151], [5.057, 12.938, 12.335], [5.148, 9.011, 0.256], [12.286, 9.433, 2.737], [9.278, 12.715, 8.219], [9.339, 13.13, 12.135], [12.277, 12.293, 1.075], [9.697, 3.852, 12.351], [2.112, 9.921, 8.608], [1.994, 8.419, 4.31], [10.422, 0.839, 6.595], [0.876, 5.784, 7.403], [7.021, 1.102, 5.319], [12.162, 10.898, 10.873], [4.692, 11.759, 4.298], [10.883, 6.036, 6.34], [13.071, 2.596, 5.059], [9.652, 8.951, 13.165], [2.769, 1.292, 5.098], [7.777, 11.714, 2.015], [10.813, 13.162, 4.233], [5.983, 7.734, 3.291], [10.878, 7.173, 10.221], [13.443, 3.012, 0.733], [2.919, 2.887, 9.78], [3.052, 1.931, 0.596], [4.77, 12.837, 8.599], [13.761, 13.59, 8.002], [5.067, 8.653, 7.304], [7.259, 5.652, 8.734], [10.477, 2.949, 9.268], [5.797, 3.814, 3.077], [1.501, 9.695, 13.494], [2.787, 7.007, 11.035], [8.778, 9.57, 5.551], [9.115, 4.485, 4.934], [2.962, 6.081, 1.252], [7.135, 2.265, 9.932], [9.587, 1.179, 2.464], [2.657, 11.413, 1.597]]}}, "structure_relaxed_by_dft": {"cubic_cell_side_angstrom": 13.803, "positions_angstrom": {"Ge": [[2.982, 3.55, 2.655], [4.691, 13.394, 1.125], [6.799, 0.671, 11.988], [2.617, 3.936, 12.811], [2.634, 12.619, 6.428], [1.699, 3.453, 4.928], [9.619, 5.202, 8.806], [10.545, 1.242, 13.477], [4.631, 1.746, 8.564], [12.034, 4.23, 12.198], [13.727, 5.426, 1.085], [6.568, 7.173, 11.368], [13.725, 11.04, 8.781], [0.544, 11.756, 12.725], [5.126, 2.296, 6.216], [4.391, 9.271, 5.149], [1.099, 8.337, 7.077], [8.091, 9.883, 3.38]], "Sb": [[12.684, 0.303, 10.707], [7.204, 12.686, 6.949], [10.065, 8.401, 2.293], [3.518, 5.493, 8.696], [10.66, 3.941, 2.755], [7.487, 10.602, 13.28], [7.749, 7.832, 6.527], [0.864, 13.357, 2.747]], "Te": [[12.845, 5.912, 3.468], [12.959, 6.629, 12.708], [6.524, 2.31, 0.227], [6.987, 9.723, 10.256], [9.276, 5.544, 0.84], [4.884, 4.795, 5.498], [13.293, 11.708, 4.632], [9.489, 9.13, 9.121], [12.461, 9.339, 7.263], [1.563, 0.091, 11.614], [5.267, 4.416, 12.676], [12.771, 3.166, 9.784], [4.872, 12.737, 12.273], [6.017, 8.241, 0.031], [12.655, 9.058, 3.446], [9.912, 13.072, 7.955], [9.131, 13.306, 11.928], [12.719, 12.578, 0.827], [9.368, 3.704, 12.514], [2.328, 9.978, 8.738], [2.033, 8.222, 4.589], [10.899, 0.905, 5.851], [0.813, 5.982, 8.078], [7.498, 1.436, 5.668], [12.473, 10.891, 11.06], [4.626, 11.797, 4.643], [11.048, 5.632, 6.645], [13.462, 2.097, 3.795], [10.194, 9.705, 13.672], [3.176, 1.128, 4.917], [7.211, 11.883, 2.059], [10.754, 13.252, 3.522], [6.282, 7.953, 3.787], [10.264, 6.978, 10.666], [12.993, 2.955, 0.496], [2.594, 2.953, 9.656], [2.648, 1.713, 0.772], [4.245, 13.012, 8.583], [13.616, 13.528, 8.049], [5.295, 8.929, 7.561], [7.137, 5.536, 8.249], [9.954, 2.589, 9.245], [5.535, 4.206, 2.881], [2.326, 9.936, 13.092], [3.814, 6.944, 11.083], [8.95, 10.698, 5.698], [8.968, 4.963, 4.935], [2.492, 5.747, 1.184], [6.852, 2.255, 9.867], [9.103, 1.301, 1.991], [3.105, 11.145, 1.686]]}}, "run_times": ["a learned potential's quench at 0.5 K/ps in LAMMPS, 4 melts to a run, 4 runs (400 atoms): 5,289 to 6,780 s each on 4 vCPUs (AMD EPYC).", "a learned potential's quench of 6 small cells in LAMMPS (77 atoms): 188 s on 4 vCPUs (AMD EPYC).", "r²SCAN-D3 relaxation, 6 runs (77 to 81 atoms): 113 to 699 s each on 16 vCPUs (AMD EPYC, Intel Xeon).", "r²SCAN-D3 single point, 6 runs (77 to 81 atoms): 9 to 41 s each on 16 vCPUs (AMD EPYC, Intel Xeon).", "HSE06 single point, 6 runs (77 to 81 atoms): 31 to 55 s each on 16 vCPUs (AMD EPYC, Intel Xeon)."]}